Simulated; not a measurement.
{"property": "local vibrational modes of a defect", "host": "monoclinic HfO₂", "formula": "HfO2", "defect": "an interstitial N paired with an interstitial N", "symbol": "N_i–N_i", "charge": "-1", "space_group_of_the_host": "P2_1/c", "series": ["Local modes of an interstitial N paired with another defect, in monoclinic HfO₂", "Local modes of N_i–N_i in monoclinic HfO₂, by charge", "Local modes of N_i–N_i(-1) across hosts"], "method": "Every value is calculated by DFT, and not measured, in the plane-wave PAW program VASP 6.6.1, and is in the meta-GGA r²SCAN unless it's under another method's name. The cell has 96 sites, on the lattice of r²SCAN in our DFT code, with one mean-value k-point, a cutoff of 500 eV and the PAW files Hf_sv_GW, N_GW_new and O_GW_new. Its charge has a uniform background, and its forces no correction for that. Each run began with a rough one in PBEsol, from neutral atoms, whose mismatch in charge can set off a BRMIX warning there. The form and spin that it starts from were the lowest at this charge in HSE06, in a search of many sites, shapes and spins in our DFT code, on an earlier build, in which this charge is stable for some Fermi levels. That leaves out states whose carrier spreads into the host's bands. Such a search misses a lower form in about 4% of cases. r²SCAN relaxed that start, and moved each light atom (N#2 and N#1) by ±0.02 Å along three axes. The other force constants began as the perfect supercell's in r²SCAN, with guessed springs for new bonds. Those that a local mode needs were then calculated, by further moves along it, until at least 95% of it lay along calculated moves. That analysis is by our own code. To compare methods, the screened hybrid HSE06 and the GGAs PBEsol and RPBE were each set to relax the defect in that cell, and to move it there along the highest of those modes, up to three (only the highest of a degenerate set), allowing for a small change in their shape. As a check, r²SCAN did the same in a larger cell, of 144 sites. All keep that one lattice. Each method's own would change its values. There is no dispersion term, spin–orbit coupling, temperature or zero-point expansion of the lattice.", "lab_check": "For modes of heavier atoms, r²SCAN passed a check against 45 measured lines in semiconductors, with none in an oxide. It found no mode for one. Its harmonic values of the rest were 2.0% off on average and 9% at worst, and its changes between defects in one host were 8% off, with the right sign in 269 of the 270 that were over 3%. HSE06 was about 2% off, and PBEsol and RPBE 3 to 4% too low. Over both H and heavier atoms, 45 isotope shifts were 4.6% off. Most of the measured lines were read in abstracts, reviews and tables, and no mode in a gap of the host's bands was among them.", "known_error": "In 95 defects in oxides, nitrides and other crystals with wide gaps, a cell of about twice this size changed local modes by 0.5% on average and 2.6% at most, but for one that relaxed otherwise. A 2×2×2 k-mesh changed those of about 120 defects by 0.2% on average and 3% at most. Harder PAW files at 950 eV changed 115 defects' modes by 0.5% on average and 7% at most. Moving every atom changed three defects' by at most 0.2%. A mode near a band's edge can count as local in one cell and not in another, and one can be missed if it's weakly localised, above all in a gap, or if it lies mostly on a displaced neighbour. Under 1,000 cm⁻¹ HSE06's values, which come from its forces, are now and then rough. ", "definitions": "A local mode here lies outside the perfect crystal's phonon bands (over 1% above their top, or in a gap and 2.5% clear of them), and has at least 30% of its kinetic energy on the light atoms and their neighbours. The defect's other atoms may have modes of their own, which are given apart, and only where they were calculated and lie over 2% above the bands. The point group is that of the atoms within about 3 Å of the defect, to 0.05 Å. Modes that it makes degenerate are given as one, at their mean, since the cell's shape and its k-points can split them, and can lower the point group too. Wavenumbers are harmonic unless they're called anharmonic, and are for each element's commonest isotope. Whether a mode shows in infrared absorption or Raman scattering isn't calculated. A light atom's force constants and own wavenumbers are with every other atom held, along its three principal axes, and aren't lines of a spectrum. Its quartiles are those of the wavenumbers among which its kinetic energy along that axis is shared once all atoms move. Inside the host's bands these are rough, since they rest mostly on the perfect crystal's force constants, and are no sharp lines. A small v is a vacancy.", "notes": ["In the search this charge was stable over less than 0.15 eV of Fermi levels in HSE06, so it may not occur in equilibrium."], "structure_in_r²SCAN": {"shape": "One N lies between the sites, with 1 N at 1.15 Å, 3 Hf at 2.12 to 2.82 Å and 5 O at 2.18 to 2.58 Å. One N lies between the sites, with 1 N at 1.15 Å, 3 Hf at 2.12 to 2.82 Å and 5 O at 2.18 to 2.58 Å. Those two atoms are 1.15 Å apart.", "point_group": "Ci", "atoms_Å": {"N#1": "0.000 0.000 0.000", "N#2": "-1.058 -0.445 -0.125", "Hf#3": "1.229 -0.046 -1.723", "Hf#4": "-2.286 -0.399 1.598", "Hf#5": "-1.739 -2.553 -1.085", "Hf#6": "0.681 2.107 0.961"}, "largest_force_left_eV/Å": 0.004}, "electrons_in_r²SCAN": {"net_spin_μB": 1, "moments_in_the_atoms'_spheres_μB": {"N#1": 0.25, "N#2": 0.25, "Hf#3": 0.14, "Hf#4": 0.14}, "least_gap_within_one_spin_at_the_k_point_eV": 2.4, "energies_of_other_net_spins_above_it_unrelaxed_eV": {"3 μB": 3.62}}, "top_of_the_host's_phonon_bands_in_r²SCAN": "820 cm⁻¹, from the force constants of a perfect cell of 144 sites. Those lack the long-range field of the longest longitudinal optical waves, which may lie higher, or in a gap. Without that field a gap among the optical bands can also close, and a mode in it then isn't listed.", "local_modes": [{"r²SCAN_wavenumber_cm⁻¹": 2032, "degeneracy": 1, "lies": "148% above the host's phonon bands", "motion": "It mainly stretches N#1–N#2.", "shares_of_its_kinetic_energy": {"N#1": 0.5, "N#2": 0.5}, "moves_for_a_longest_of_1": {"N#1": "0.93 0.37 0.06", "N#2": "-0.93 -0.37 -0.06"}, "changes_of_bonds_with_those_moves": {"N#1–N#2": 2.0, "N#2–Hf#4": -0.48, "N#2–Hf#5": -0.61, "N#2–Hf#3": 0.77, "N#1–Hf#3": -0.49, "N#1–Hf#6": -0.61, "N#1–Hf#4": 0.77}, "isotopes_in_r²SCAN": [{"change": "¹⁵N in place of ¹⁴N at N#2 and N#1", "wavenumber_cm⁻¹": 1963, "shift_cm⁻¹": -68.7}], "by_method_cm⁻¹": {"r²SCAN": 2032, "HSE06": 2138, "PBEsol": 1970, "RPBE": 1960, "r²SCAN in the larger cell": 2040}, "methods'_range_as_%_of_their_mean": 8.8}], "light_atoms_in_r²SCAN": [{"atom": "N#2", "neighbours_Å": {"N#1": 1.155, "Hf#4": 2.117, "Hf#5": 2.414, "Hf#3": 2.818}, "principal_axes": [{"axis": "-0.93 -0.37 -0.02", "force_constant_eV/Å²": 110.0, "own_wavenumber_cm⁻¹": 1461, "quartiles_cm⁻¹": [290, 790, 2030]}, {"axis": "-0.14 0.28 0.95", "force_constant_eV/Å²": 16.4, "own_wavenumber_cm⁻¹": 564, "quartiles_cm⁻¹": [500, 630, 630]}, {"axis": "-0.35 0.88 -0.31", "force_constant_eV/Å²": 7.8, "own_wavenumber_cm⁻¹": 389, "quartiles_cm⁻¹": [220, 370, 480]}]}, {"atom": "N#1", "neighbours_Å": {"N#2": 1.155, "Hf#3": 2.116, "Hf#6": 2.414, "Hf#4": 2.818}, "principal_axes": [{"axis": "-0.93 -0.37 -0.02", "force_constant_eV/Å²": 109.9, "own_wavenumber_cm⁻¹": 1461, "quartiles_cm⁻¹": [290, 790, 2030]}, {"axis": "-0.14 0.28 0.95", "force_constant_eV/Å²": 16.4, "own_wavenumber_cm⁻¹": 565, "quartiles_cm⁻¹": [500, 630, 630]}, {"axis": "-0.35 0.88 -0.31", "force_constant_eV/Å²": 7.81, "own_wavenumber_cm⁻¹": 389, "quartiles_cm⁻¹": [220, 370, 480]}]}], "bonds_by_method_Å": {"N#1–N#2": {"r²SCAN": 1.155, "HSE06": 1.146, "PBEsol": 1.165, "RPBE": 1.167, "r²SCAN in the larger cell": 1.155}}, "host_crystal": {"primitive_cell_Å": ["5.1136 0.0000 -0.0068", "0.0000 5.1816 0.0000", "-0.8647 0.0000 5.2237"], "supercell_matrices": {"96 sites": [[0, 0, -2], [2, 0, 1], [-1, -2, 0]]}}, "run_times": ["r²SCAN relaxation, force constants and local modes, in VASP, in the small cell (98 atoms): 5,771 s on 32 vCPUs (Intel Xeon).", "HSE06 relaxation and displacements, in VASP, in the small cell (98 atoms): 7,908 s on 32 vCPUs (AMD EPYC).", "PBEsol relaxation and displacements, in VASP, in the small cell (98 atoms): 736 s on 32 vCPUs (AMD EPYC).", "RPBE relaxation and displacements, in VASP, in the small cell (98 atoms): 1,437 s on 32 vCPUs (AMD EPYC).", "r²SCAN relaxation and displacements, in VASP, in the main cell (146 atoms): 4,477 s on 32 vCPUs (AMD EPYC).", "r²SCAN single point at another spin, in VASP, in the small cell (98 atoms): 329 s on 32 vCPUs (AMD EPYC)."]}